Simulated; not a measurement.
{"material": "Fm-3m CeO₂(111) on P6₃mc ZnS(0001)A [4H polytype]", "family": "junctions of semiconductors and insulators", "design": {"substrate": "ZnS P6_3mc", "film": "CeO2", "fit": 1}, "method": "One abrupt interface between two stoichiometric slabs in vacuum, at 0 K, with the film strained to the substrate. Indices are on the axes of each space group's standard setting. Each crystal was relaxed beforehand in r²SCAN+rVV10 in VASP. The learned potential PET-MAD ranked its faces and endings, and with D3 chose the arrangement, and but for magnetic metals and some other magnets set the film's thinning and inner displacements and each slab's far face, which DFT holds as they are. r²SCAN+rVV10 in our DFT code (PAW, 480 eV, dipole correction) relaxed up to 6 Å on each side of the interface, and the same atoms of each slab alone, for up to three pairs of endings. The values are those of the pair with the highest work of separation less the cost of its two cuts, which is the potential's less what the bare slabs gain in DFT. A further search with PET-MAD and D3 then tried ZnS(0001)A with a further neutral ending. Its best pair of endings was relaxed in the same way, with its next if that was within 0.5 J/m², unless the potential put them over 1.5 J/m² behind the first search's best. They're ranked against single points of the first search's leading pair on that build, whose relaxed bare film they use where they share it. In that ranking the cuts' costs are from the bare slabs' DFT energies. Any lead of under 0.4 J/m² then counts as a tie, as does one against a further pair that rests on the cost of a slab whose two faces are unlike. Band edges are those of the unstrained bulk crystals in HSE06, plus any spin–orbit shift, lined up by the atoms' potentials in each slab's middle, and followed to the interface along any field there. The spin–orbit shifts of ZnS and CeO₂ are from r²SCAN in VASP.", "check_against_measurements": {"summary": "The valence offsets were compared with published measurements on 103 pairs, whatever face was measured, and the conduction offsets on 40, many of them derived from measured gaps. They were 0.91 and 0.93 eV off (root mean square). Half of the valence offsets were within 0.38 eV, but 19 missed by over 1 eV, and the worst by 3.9 eV. Sorted afterwards, those with a face that is said to be made neutral by a partly filled plane, or with a warning of a field, did no better than predicting no change, and those with a gap of over 6 eV were about 1.2 eV off. The work and the dipole are unchecked. About a fifth of the library was added after this comparison: most of its magnets, ordered alloys and semimetals, every crystal of over 24 atoms, and those with Pr, Nd or a noble gas.", "properties": {"valence offset": {"bar": "missed, with a mean error in a change of 0.92 eV, against a bar of 0.35 and 1.76 for predicting no change", "least_change_taken_as_resolved": "0.95 eV"}, "conduction offset": {"bar": "missed, with a mean error in a change of 0.70 eV, against a bar of 0.35 and 1.42 for predicting no change", "least_change_taken_as_resolved": "0.95 eV"}}}, "known_limit": "Our DFT code often warns that a k-mesh, which is shifted off Γ, lacks the crystal's symmetry. For 107 bulk crystals with that warning, the HSE06 gaps were within 0.1 eV of VASP's. Its effect on the slabs is untested.", "warnings": ["Nothing tests how far the two crystals would react in time, or whether this interface could be grown. Other faces, endings or oxygen contents can give very different values."], "caution": "Some of these results are doubtful; see the notes after them.", "substrate": {"formula": "ZnS", "space_group": "P6_3mc", "lattice_lengths_A": [3.796, 3.796, 12.425], "face": "(0001)A", "cells_in_the_ending": 4, "outer_planes_before_relaxing": "Zn₃, S₄ at 0.8 Å", "on_the_relaxed_bare_face": "each element's outermost atom lies at a depth of 0.0 Å for Zn and 0.1 Å for S", "hse06_gap_eV": 3.44, "r2scan_rvv10_gap_without_spin_orbit_coupling_eV": 2.74, "spin_orbit_coupling_included": true, "bare_ionisation_energy_eV": 6.15, "bare_electron_affinity_eV": 2.71}, "film": {"formula": "CeO2", "space_group": "Fm-3m", "lattice_lengths_A": [5.422, 5.422, 5.422], "face": "(111)", "cells_in_the_ending": 1, "outer_planes_before_relaxing": "O, Ce at 0.8 Å, O at 1.6 Å", "on_the_relaxed_bare_face": "each element's outermost atom lies at a depth of 0.0 Å for O and 0.8 Å for Ce", "note": "The lattice lengths are the unstrained crystal's, and the bare levels the strained film's.", "hse06_gap_eV": 3.48, "r2scan_rvv10_gap_without_spin_orbit_coupling_eV": 2.26, "spin_orbit_coupling_included": true, "bare_ionisation_energy_eV": 7.25, "bare_electron_affinity_eV": 3.78}, "fit": "4 cells of CeO₂(111) on 4 of ZnS(0001)A, with [01-1] along [11-20], in 49.9 Å² and 136 atoms; the film is strained by −1.0% and −1.0% in the plane and +1.3% along its normal", "values": {"valence_offset_eV": -1.9, "conduction_offset_eV": -1.87, "work_of_separation_J_per_m2": 1.12, "shortest_distance_across_A": 2.03, "interface_dipole_eV": -0.79, "alignment": "staggered (type II), with the lower conduction edge in CeO₂ and the higher valence edge in ZnS"}, "standard_errors": {}, "definitions": {"valence_offset_eV": "The film's valence edge less the substrate's.", "conduction_offset_eV": "The film's conduction edge less the substrate's.", "work_of_separation_J_per_m2": "The energy to part the interface into two relaxed slabs, with the film still strained.", "shortest_distance_across_A": "The shortest distance between an atom of the substrate and one of the film.", "interface_dipole_eV": "How far joining raises the film's levels against the substrate's, from where a common vacuum level puts them."}, "search": ["the learned potential PET-MAD, with D3's dispersion, relaxed 32 placings of 2 pairs of endings in its first search and 32 more in its further one, and has a work of separation of 1.24 J/m² for the reported placing", "ZnS(0001)A is made neutral by a partly filled outer plane, and ends, before relaxing and in 4 cells of its face, in Zn₃, S₄ at 0.8 Å", "CeO₂ ends, before relaxing and in one cell of its face, in O, Ce at 0.8 Å, O at 1.6 Å", "this ZnS is the 4H polytype, with four planes of anions to a repeat"], "other_endings": ["in the same functional, on the earlier build, with ZnS ending in S, Zn₄ at 2.3 Å, which ranks 0.59 J/m² behind: valence offset −0.49 eV, conduction offset −0.46 eV, dipole −0.14 eV and work of separation 0.67 J/m², with a bare ionisation energy of 6.92 eV for ZnS and O–S nearest across (its joined cell's furthest atom, of S, moved 1.41 Å; less sure, for next to no gap in the joined cell, a rearranged joined cell and a rearranged bare slab)", "in the same functional, on the earlier build, with ZnS ending in S, Zn₄ at 2.3 Å, in a second arrangement of those planes, which ranks 0.63 J/m² behind: valence offset −0.41 eV, conduction offset −0.38 eV, dipole −0.10 eV and work of separation 0.67 J/m², with a bare ionisation energy of 6.96 eV for ZnS and O–S nearest across (its joined cell's furthest atom, of S, moved 1.42 Å; less sure, for next to no gap in the joined cell, a rearranged joined cell and a rearranged bare slab)"], "bonding": "shortest distance across 2.03 Å (O–Zn, the film's atom first); contacts within 1.17 times their covalent radii and 0.7 Å of both atoms' shortest: O–Zn 6.0 per nm² at 2.03 Å, Ce–S 8.0 per nm² at 3.19–3.30 Å", "structure": {"cell_A": [[7.592, 0.0, 0.0], [-3.796, 6.575, 0.0], [0.0, 0.0, 56.0]], "symbols": "Zn S S S S Zn Zn Zn Zn S S S S Zn Zn Zn Zn S S S S Zn Zn Zn Zn S S S S Zn Zn Zn Zn S S S S Zn Zn Zn Zn S S S S Zn Zn Zn Zn S S S S Zn Zn Zn Zn S S S S Zn Zn Zn O Ce O O Ce O O Ce O O Ce O O Ce O O Ce O O Ce O O Ce O O Ce O O Ce O O Ce O O Ce O O Ce O O Ce O O Ce O O Ce O O Ce O O Ce O O Ce O O Ce O O Ce O O Ce O O Ce O O Ce O", "substrate_atoms": 64, "positions_from_the_learned_potential_A": [[0.0, 2.19, 6.69], [-0.0, 0.12, 7.74], [-1.8, 3.23, 7.74], [3.79, 0.01, 7.45], [1.79, 3.24, 7.73], [1.79, 5.55, 8.35], [3.79, 2.08, 8.35], [-1.8, 5.54, 8.35], [-0.01, 2.2, 9.06], [1.89, 5.49, 10.77], [3.8, 2.19, 10.77], [-1.89, 5.48, 10.77], [0.0, 2.2, 11.23], [3.8, 6.48, 11.65], [5.61, 3.34, 11.65], [3.8, 0.0, 11.62], [1.98, 3.34, 11.65], [0.0, 0.0, 13.97], [-1.9, 3.29, 13.97], [0.0, 6.57, 13.97], [1.9, 3.29, 13.97], [5.69, 1.1, 14.75], [3.8, 4.38, 14.75], [1.9, 1.1, 14.75], [0.0, 4.38, 14.75], [5.69, 1.1, 17.08], [3.8, 4.38, 17.08], [1.9, 1.1, 17.08], [0.0, 4.38, 17.08], [0.0, 0.0, 17.86], [-1.9, 3.29, 17.86], [0.0, 6.57, 17.86], [1.9, 3.29, 17.86], [0.0, 0.0, 20.18], [-1.9, 3.29, 20.18], [0.0, 6.57, 20.18], [1.9, 3.29, 20.18], [1.9, 5.48, 20.96], [3.8, 2.19, 20.96], [-1.9, 5.48, 20.96], [0.0, 2.19, 20.96], [1.9, 5.48, 23.29], [3.8, 2.19, 23.29], [-1.9, 5.48, 23.29], [0.0, 2.19, 23.29], [0.0, 0.0, 24.07], [-1.9, 3.29, 24.07], [0.0, 6.57, 24.07], [1.9, 3.29, 24.07], [3.8, 6.57, 26.36], [5.68, 3.27, 26.38], [3.8, 0.02, 26.38], [1.91, 3.28, 26.38], [5.72, 1.08, 27.22], [3.8, 4.41, 27.22], [1.88, 1.08, 27.22], [-0.0, 4.38, 27.1], [5.84, 1.01, 29.5], [3.8, 4.54, 29.5], [1.77, 1.02, 29.5], [0.01, 4.38, 29.42], [5.61, 3.24, 29.9], [3.8, 0.1, 29.9], [1.99, 3.24, 29.9], [1.9, 1.09, 49.31], [0.01, 6.57, 48.53], [3.8, 2.19, 47.72], [0.01, 6.57, 46.18], [3.8, 2.18, 45.37], [1.9, 1.09, 44.58], [3.8, 2.18, 43.01], [1.9, 1.09, 42.22], [0.01, 6.57, 41.42], [1.9, 1.09, 39.84], [0.01, 6.57, 39.05], [3.8, 2.18, 38.25], [3.8, 0.0, 36.68], [3.8, 2.19, 35.88], [1.89, 1.08, 35.08], [3.8, 2.19, 33.53], [1.88, 1.07, 32.73], [0.01, 6.56, 31.93], [3.8, 4.38, 49.31], [-1.89, 3.28, 48.53], [-1.89, 5.47, 47.72], [-1.89, 3.28, 46.18], [-1.89, 5.47, 45.37], [3.8, 4.38, 44.58], [-1.89, 5.47, 43.01], [3.8, 4.38, 42.22], [-1.89, 3.28, 41.42], [3.8, 4.38, 39.84], [-1.89, 3.28, 39.05], [-1.89, 5.47, 38.25], [5.69, 3.28, 36.68], [-1.89, 5.47, 35.9], [3.8, 4.39, 35.08], [-1.86, 5.45, 33.55], [3.8, 4.4, 32.74], [-1.89, 3.28, 31.93], [5.7, 1.09, 49.31], [-3.79, 6.57, 48.53], [0.01, 2.19, 47.72], [-3.79, 6.57, 46.18], [0.0, 2.18, 45.37], [5.7, 1.09, 44.58], [0.01, 2.18, 43.01], [5.7, 1.09, 42.22], [-3.79, 6.57, 41.42], [5.7, 1.09, 39.84], [-3.79, 6.57, 39.05], [0.01, 2.18, 38.25], [-3.79, 6.57, 36.69], [0.01, 2.19, 35.9], [5.71, 1.08, 35.08], [0.0, 2.23, 33.55], [5.73, 1.08, 32.74], [-3.79, 6.57, 32.13], [0.01, 4.38, 49.31], [1.91, 3.28, 48.53], [1.9, 5.47, 47.72], [1.9, 3.28, 46.18], [1.9, 5.47, 45.37], [0.01, 4.38, 44.58], [1.9, 5.47, 43.01], [0.01, 4.38, 42.22], [1.9, 3.28, 41.42], [0.01, 4.38, 39.84], [1.9, 3.28, 39.05], [1.9, 5.47, 38.25], [1.91, 3.28, 36.68], [1.9, 5.47, 35.9], [0.01, 4.38, 35.12], [1.87, 5.45, 33.55], [0.01, 4.38, 32.77], [1.9, 3.29, 31.93]], "relaxed_positions_A": [[0.0, 2.19, 6.69], [-0.0, 0.12, 7.74], [-1.8, 3.23, 7.74], [3.79, 0.01, 7.45], [1.79, 3.24, 7.73], [1.79, 5.55, 8.35], [3.79, 2.08, 8.35], [-1.8, 5.54, 8.35], [-0.01, 2.2, 9.06], [1.89, 5.49, 10.77], [3.8, 2.19, 10.77], [-1.89, 5.48, 10.77], [0.0, 2.2, 11.23], [3.8, 6.48, 11.65], [5.61, 3.34, 11.65], [3.8, 0.0, 11.62], [1.98, 3.34, 11.65], [0.0, 0.0, 13.97], [-1.9, 3.29, 13.97], [0.0, 6.57, 13.97], [1.9, 3.29, 13.97], [5.69, 1.1, 14.75], [3.8, 4.38, 14.75], [1.9, 1.1, 14.75], [0.0, 4.38, 14.75], [5.69, 1.1, 17.08], [3.8, 4.38, 17.08], [1.9, 1.1, 17.08], [0.0, 4.38, 17.08], [0.0, 0.0, 17.86], [-1.9, 3.29, 17.86], [0.0, 6.57, 17.86], [1.9, 3.29, 17.86], [0.0, 0.0, 20.18], [-1.9, 3.29, 20.18], [0.0, 6.57, 20.18], [1.9, 3.29, 20.18], [1.9, 5.48, 20.96], [3.8, 2.19, 20.96], [-1.9, 5.48, 20.96], [0.0, 2.19, 20.96], [1.9, 5.48, 23.29], [3.8, 2.19, 23.29], [-1.9, 5.48, 23.29], [0.0, 2.19, 23.29], [0.0, 0.0, 24.07], [-1.9, 3.29, 24.07], [0.0, 6.57, 24.07], [1.9, 3.29, 24.07], [3.8, 6.57, 26.38], [5.68, 3.28, 26.4], [3.8, 0.02, 26.4], [1.92, 3.28, 26.4], [5.72, 1.08, 27.22], [3.8, 4.41, 27.22], [1.88, 1.08, 27.22], [0.0, 4.38, 27.1], [5.83, 1.01, 29.53], [3.8, 4.53, 29.54], [1.77, 1.01, 29.53], [0.0, 4.38, 29.45], [5.61, 3.23, 29.92], [3.8, 0.1, 29.92], [1.99, 3.23, 29.92], [1.9, 1.1, 49.32], [0.01, 6.57, 48.54], [3.8, 2.19, 47.73], [0.01, 6.57, 46.19], [3.8, 2.19, 45.37], [1.9, 1.09, 44.59], [3.8, 2.19, 43.02], [1.9, 1.09, 42.22], [0.01, 6.57, 41.42], [1.9, 1.09, 39.84], [0.01, 6.57, 39.05], [3.8, 2.19, 38.25], [3.8, 0.0, 36.67], [3.8, 2.19, 35.87], [1.9, 1.09, 35.06], [3.8, 2.19, 33.51], [1.88, 1.08, 32.72], [0.01, 6.56, 31.94], [3.8, 4.38, 49.32], [-1.89, 3.28, 48.54], [-1.89, 5.48, 47.73], [-1.89, 3.28, 46.19], [-1.89, 5.47, 45.37], [3.8, 4.38, 44.59], [-1.89, 5.47, 43.02], [3.8, 4.38, 42.22], [-1.89, 3.28, 41.42], [3.8, 4.38, 39.84], [-1.89, 3.28, 39.05], [-1.89, 5.47, 38.25], [5.69, 3.28, 36.67], [-1.89, 5.47, 35.88], [3.8, 4.39, 35.06], [-1.86, 5.45, 33.53], [3.8, 4.4, 32.72], [-1.89, 3.29, 31.94], [5.7, 1.1, 49.32], [-3.79, 6.57, 48.54], [0.01, 2.19, 47.73], [-3.79, 6.57, 46.19], [0.0, 2.19, 45.37], [5.7, 1.09, 44.59], [0.01, 2.19, 43.02], [5.7, 1.09, 42.22], [-3.79, 6.57, 41.42], [5.7, 1.09, 39.84], [-3.79, 6.57, 39.05], [0.01, 2.19, 38.25], [-3.79, 6.57, 36.68], [0.01, 2.19, 35.88], [5.71, 1.09, 35.06], [0.01, 2.23, 33.53], [5.72, 1.08, 32.72], [-3.79, 6.57, 32.14], [0.01, 4.38, 49.32], [1.9, 3.28, 48.54], [1.9, 5.48, 47.73], [1.9, 3.28, 46.19], [1.9, 5.47, 45.37], [0.01, 4.38, 44.59], [1.9, 5.47, 43.02], [0.01, 4.38, 42.22], [1.9, 3.28, 41.42], [0.01, 4.38, 39.84], [1.9, 3.28, 39.05], [1.9, 5.47, 38.25], [1.91, 3.28, 36.67], [1.9, 5.47, 35.88], [0.01, 4.38, 35.1], [1.87, 5.45, 33.53], [0.01, 4.38, 32.75], [1.9, 3.29, 31.94]], "largest_force_eV_per_A": 0.072}, "notes_on_the_results": {"warnings": ["ZnS's bare levels, and so the dipole, are those of its partly filled plane, and may be far from a real surface's. So may the line-up, where the crystals hardly bond.", "The comparison with measurements was made on an earlier build than this pair's runs, and wasn't repeated on theirs."]}, "run_times": ["structure search with the learned potential PET-MAD and D3 (136 atoms): 358 s on 16 vCPUs (AMD EPYC).", "r²SCAN+rVV10 potentials and edges of a bulk crystal in our DFT code (8 atoms): 7 s on 16 vCPUs (AMD EPYC).", "HSE06 band edges of a bulk crystal in our DFT code (8 atoms): 20 s on 16 vCPUs (Intel Xeon).", "r²SCAN+rVV10 potentials and edges of a bulk crystal in our DFT code (3 atoms): 14 s on 16 vCPUs (AMD EPYC).", "HSE06 band edges of a bulk crystal in our DFT code (3 atoms): 74 s on 16 vCPUs (AMD EPYC).", "r²SCAN+rVV10 relaxation of a slab in our DFT code, 2 runs (72 to 136 atoms): 843 to 18,683 s each on 16 vCPUs (AMD EPYC, Intel Xeon).", "r²SCAN+rVV10 single point of a slab in our DFT code, 3 runs (72 to 136 atoms): 608 to 4,649 s each on 16 vCPUs (AMD EPYC, Intel Xeon).", "r²SCAN+rVV10 relaxation of a slab in our DFT code, 2 runs (64 atoms): 210 to 211 s each on 16 vCPUs (Intel Xeon).", "r²SCAN+rVV10 single point of a slab in our DFT code, 2 runs (64 atoms): 37 to 58 s each on 16 vCPUs (AMD EPYC, Intel Xeon).", "r²SCAN+rVV10 relaxation of a slab in our DFT code (136 atoms): 6,281 s on 60 vCPUs (AMD EPYC).", "structure search with the learned potential PET-MAD and D3 (136 atoms): 448 s on 16 vCPUs (AMD EPYC).", "r²SCAN+rVV10 single point of a slab in our DFT code, 2 runs (136 atoms): 472 to 700 s each on 16 vCPUs (Intel Xeon).", "r²SCAN+rVV10 single point of a slab in our DFT code, 3 runs (64 to 72 atoms): 125 to 192 s each on 8 vCPUs (Intel Xeon).", "potentials and band edges of a bulk crystal in our DFT code, in r²SCAN+rVV10, 2 runs (3 to 8 atoms): 6 s each on 16 vCPUs (AMD EPYC).", "r²SCAN+rVV10 relaxation of a slab in our DFT code (136 atoms): 464 s on 32 vCPUs (AMD EPYC).", "r²SCAN+rVV10 relaxation of a slab in our DFT code (64 atoms): 60 s on 16 vCPUs (Intel Xeon).", "energies of bare slabs, with their faces cut and relaxed, in the learned potential PET-MAD with D3 (64 atoms): 36 s on 4 vCPUs (Intel Xeon).", "HSE06 band edges of ZnS, at listed points and over the zone, in our DFT code (8 atoms): 13 s on 16 vCPUs (AMD EPYC).", "HSE06 band edges of CeO₂, at listed points and over the zone, in our DFT code (3 atoms): 7 s on 16 vCPUs (AMD EPYC)."]}